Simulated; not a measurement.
{"formula": "SrCaAu4", "space_group": "P6/mmm", "property": "plasma frequency and Fermi velocity", "method": {"name": "r²SCAN", "program": "The DFT code and BoltzTraP2 26.3.1", "known_error": "In our tests on 28 metals, its plasma frequencies missed the measured ones by 13% in the median and were mostly too high, most of all in the magnets Fe and FeSn, at 1.7 and 2.6 times the measured."}, "notes": ["BoltzTraP2 interpolated the bands from 800 irreducible k-points. The sums over the Fermi surface are at 300 K, without spin–orbit coupling. The plasma frequency is Drude's, unscreened. All electrons are taken to have one mean free path λ, which isn't calculated. Correlations that make electrons heavier are left out."], "caution": "The crystal's structure or ground state is in some doubt; see the notes after the results.", "structure": {"cell": {"a": 4.724, "c": 7.453}, "sites": [["Sr", "1a", 0, 0, 0], ["Ca", "1b", 0, 0, 0.5], ["Au", "4h", "1/3", "2/3", 0.2738]], "relaxed_in": "r²SCAN", "starting_structure": "a guess, made by putting other elements into another crystal's structure, and relaxing or resizing it with learned potentials"}, "values": {"plasma_frequency_eV": 5.33, "rms_fermi_velocity_1e5_m_per_s": 9.38, "resistivity_times_mean_free_path_1e-16_ohm_m2": 16.7, "lowest_plasma_frequency_eV": 4.01, "highest_plasma_frequency_eV": 5.88, "resistivity_times_mean_free_path_along_best_axis_1e-16_ohm_m2": 13.9, "resistivity_times_mean_free_path_along_worst_axis_1e-16_ohm_m2": 27.8}, "ground_state": {"method": "r²SCAN", "program": "dft", "energy_above_hull_meV_per_atom": 5, "magnetic_order": "none"}, "notes_on_the_results": {"notes": ["The plasma frequency is 5.88 eV in the ab plane and 4.01 along c, with a root mean square of 5.33. On their own k-mesh, these sums have 0.30 states per eV and atom at the Fermi level.", "The resistivity times λ is 13.9 × 10⁻¹⁶ Ω m² in the ab plane and 27.8 along c, with a harmonic mean of 16.7.", "The remaining notes are on the crystal's structure and ground state.", "Learned potentials relaxed some other structures of this formula and put them higher, and DFT didn't calculate them, so one may still be lower."]}, "run_times": {"this_property": ["r²SCAN single point with band energies, 2 runs (6 atoms, 486 k-points): 14 s (bands at 120 k-points) and 18 s (bands at 56 k-points) on 4 vCPUs (AMD EPYC).", "r²SCAN single point with band energies, 5 runs (6 atoms, 486 k-points): from 7 s (bands at 294 k-points) to 12 s (bands at 800 k-points) on 16 vCPUs (AMD EPYC), summing to 47 s.", "BoltzTraP2, band interpolation and Boltzmann transport, 4 runs (6 atoms, 4 bands): from 13 s (56 irreducible k-points) to 16 s (800 irreducible k-points) on 4 vCPUs (AMD EPYC), summing to 58 s.", "Together these used 19 vCPU-minutes."]}}